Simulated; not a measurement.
{"formula": "Ba3AcSb3", "space_group": "Cc", "property": "Bader charges", "method": {"name": "r²SCAN+rVV10, with Bader's analysis of the density", "program": "our DFT code", "known_error": "In our tests on over 100 crystals, our DFT code's and VASP's mean charges of an element differed by 0.01 e in the median, and by about 0.3 e at most, in perchlorates, where our DFT code's match a calculation with all the electrons."}, "notes": ["A Bader charge is not an oxidation state: in a salt it's usually smaller, and in an alloy it also counts how the atoms share the space.", "Our own script averages the atoms' charges, and gives any maximum of the density on a bond between two like atoms of a non-metal or metalloid to those atoms.", "The values leave out spin–orbit coupling.", "The remaining notes are on the crystal's structure and ground state.", "Without spin–orbit coupling, a narrow gap in r²SCAN+rVV10 of a compound of Sb, Te, Hg or Tl can be too wide as well as too narrow.", "With spin–orbit coupling a gap in r²SCAN+rVV10 is usually too narrow, so it needn't be nearer the real one than the gap without."], "structure": {"cell": {"a": 10.359, "b": 14.55, "c": 8.982, "beta": 125.05}, "sites": [["Ba", "4a", 0, 0.0034, 0], ["Ba", "4a", 0.1007, 0.2478, 0.2207], ["Ba", "4a", 0.3064, 0.1804, 0.8441], ["Ac", "4a", 0.0659, 0.4274, 0.8555], ["Sb", "4a", 0.2357, 0.3837, 0.6056], ["Sb", "4a", 0.3208, 0.0589, 0.4881], ["Sb", "4a", 0.4213, 0.3084, 0.222]], "relaxed_in": "r²SCAN+rVV10", "starting_structure": "a guess, made by putting other elements into another crystal's structure, and relaxing or resizing it with learned potentials"}, "values": {"mean_charges_e": {"Ba": 1.26, "Ac": 1.71, "Sb": -1.82}, "mean_basin_volumes_Å3": {"Ba": 30.0, "Ac": 30.2, "Sb": 52.3}}, "ground_state": {"method": "r²SCAN+rVV10", "program": "our DFT code", "energy_above_hull_meV_per_atom": 0, "magnetic_order": "none"}, "run_times": {"this_property": ["Our DFT code, r²SCAN+rVV10 single point with Bader charges (14 atoms, 72 k-points): 29 s on 16 vCPUs (AMD EPYC)."]}}